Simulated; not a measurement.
{"formula": "GdSbAt6", "space_group": "C2", "property": "magnetic ground state among collinear orders", "method": {"name": "r²SCAN+rVV10", "program": "dft", "known_error": "On compounds whose moments are Gd's in our tests, it told rightly whether a magnet has a net moment or is an antiferromagnet in 74 of 88, and gave a net moment to 14 of the 68 antiferromagnets."}, "notes": ["The moments are spins alone, and a site's is that within a sphere whose radius is about 0.4 of its atom's shortest bond.", "The values with spin–orbit coupling rest on a further run, with no atom moved and the spins started along c. All the others leave it out.", "Nearly all the compounds of At from which the hull is built are copies of like elements' compounds, so a missing competing phase is likelier than usual.", "Spin–orbit coupling, left out unless a result names it, is strong in At. In our r²SCAN tests it raised four astatides' formation energies by 0.2 eV per At atom, lowered KAtF₄'s by as much, and narrowed the astatides' gaps by up to 0.9 eV.", "The gap in r²SCAN+rVV10 is typically 20 to 30% too narrow, by our tests.", "With spin–orbit coupling a gap in r²SCAN+rVV10 is usually too narrow, so it needn't be nearer the real one than the gap without."], "caution": "Some of these results are doubtful; see the notes after them.", "structure": {"cell": {"a": 7.66, "b": 13.257, "c": 7.553, "beta": 109.57}, "sites": [["Gd", "2a", 0, 0, 0], ["Sb", "2a", 0, 0.666, 0], ["At", "4c", 0.2482, 0.8325, 0.26], ["At", "4c", 0.2469, 0.6667, 0.7454], ["At", "4c", 0.2507, 0.0014, 0.7442]], "relaxed_in": "r²SCAN+rVV10", "starting_structure": "a guess, made by putting other elements into another crystal's structure, with its cell estimated from like compounds, by learned potentials and a fit to DFT's volumes"}, "values": {"magnetic_order": "ferromagnetic", "kind_of_order_is_decided_in_this_method": false, "net_moment_μB_per_formula_unit": 7.0, "magnetisation_T": 0.23, "site_moments_μB": {"Gd": 7.03}, "with_spin_orbit": {"sizes_of_spin_moments_μB": {"Gd": 7.0}, "net_spin_moment_μB_per_formula_unit": 6.99}, "without_it_on_the_same_k_points": {"sizes_of_spin_moments_μB": {"Gd": 7.03}, "net_spin_moment_μB_per_formula_unit": 7.0}, "list_of_orders": [{"order": "spins opposed in all of the Gd–Gd pairs at 7.55 Å and all at 7.65 Å", "energy_meV_per_magnetic_atom": -0.2}, {"order": "spins opposed in none of the Gd–Gd pairs at 7.55 Å and half at 7.65 Å", "energy_meV_per_magnetic_atom": -0.2}, {"order": "spins opposed in all of the Gd–Gd pairs at 7.55 Å and half at 7.65 Å", "energy_meV_per_magnetic_atom": -0.1}, {"order": "spins opposed in all of the Gd–Gd pairs at 7.55 Å and none at 7.65 Å", "energy_meV_per_magnetic_atom": -0.1}, {"order": "parallel spins", "energy_meV_per_magnetic_atom": 0}]}, "ground_state": {"method": "r²SCAN+rVV10", "program": "dft", "energy_above_hull_meV_per_atom": 7}, "notes_on_the_results": {"notes": ["By their coarse meshes of k-points, the list's energies can be several meV off.", "The magnetic order is undecided, since the lowest states are too close to rank with confidence. One of them has opposed spins and no net moment, and the values are for another. The spins lie 7.6 Å or more apart and hardly couple, so they would be paramagnetic at all but the lowest temperatures.", "No state is clearly lower than this one, of those found from six collinear starts. The list's distances and energies, per Gd, are from rougher runs with fewer k-points, on the structure relaxed from parallel spins. With the full k-points, and relaxed only where that promised a gain, the best other state lies 0.2 meV per Gd lower. That is so slight that parallel spins are shown by convention. The list leaves out further states, from −0.1 up."]}}